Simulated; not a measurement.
{"material": "P-4m2 CdZnTe₂(100) [zincblende (110)] on P-4m2 HgCdTe₂(001) [zincblende (100)]", "family": "junctions of semiconductors and insulators", "design": {"substrate": "HgCdTe2", "film": "CdZnTe2", "fit": 1}, "method": "One abrupt interface between two stoichiometric slabs in vacuum, at 0 K, with the film strained to the substrate. Indices are on the axes of each space group's standard setting. Each crystal was relaxed beforehand in r²SCAN+rVV10 in VASP. The learned potential PET-MAD ranked its faces and endings, and with D3 chose the arrangement, and but for magnetic metals and some other magnets set the film's thinning and inner displacements and each slab's far face, which DFT holds as they are. r²SCAN+rVV10 in our DFT code (PAW, 480 eV, dipole correction) relaxed up to 6 Å on each side of the interface, and the same atoms of each slab alone, for up to three pairs of endings. The values are those of the pair with the highest work of separation less the cost of its two cuts, which is the potential's less what the bare slabs gain in DFT. Band edges are those of the unstrained bulk crystals in HSE06, plus any spin–orbit shift from r²SCAN in VASP, lined up by the atoms' potentials in each slab's middle, and followed to the interface along any field there.", "check_against_measurements": {"summary": "The valence offsets were compared with published measurements on 103 pairs, whatever face was measured, and the conduction offsets on 40, many of them derived from measured gaps. They were 0.91 and 0.93 eV off (root mean square). Half of the valence offsets were within 0.38 eV, but 19 missed by over 1 eV, and the worst by 3.9 eV. Sorted afterwards, those with a face that is said to be made neutral by a partly filled plane, or with a warning of a field, did no better than predicting no change, and those with a gap of over 6 eV were about 1.2 eV off. The work and the dipole are unchecked. About a fifth of the library was added after this comparison: most of its magnets, ordered alloys and semimetals, every crystal of over 24 atoms, and those with Pr, Nd or a noble gas.", "properties": {"valence offset": {"bar": "missed, with a mean error in a change of 0.92 eV, against a bar of 0.35 and 1.76 for predicting no change", "least_change_taken_as_resolved": "0.95 eV"}, "conduction offset": {"bar": "missed, with a mean error in a change of 0.70 eV, against a bar of 0.35 and 1.42 for predicting no change", "least_change_taken_as_resolved": "0.95 eV"}}}, "warnings": ["Spin–orbit coupling may close or invert HgCdTe₂'s gap, which these edges don't allow for, so they may be out by a few tenths of an eV.", "Under this face, HgCdTe₂'s ordered cell has planes with unlike shares of Hg and Cd, where a random alloy's are alike. So its bare levels and the values belong to this ordering and ending, and needn't be the alloy's.", "Under this face, CdZnTe₂'s ordered cell has planes with unlike shares of Cd and Zn, where a random alloy's are alike. So its bare levels and the values belong to this ordering and ending, and needn't be the alloy's.", "HgCdTe₂ is a small ordered cell, which stands for a crystal whose mixed atoms are usually disordered. Its gap and band edges may differ from a random one's by a few tenths of an eV.", "CdZnTe₂ is a small ordered cell, which stands for a crystal whose mixed atoms are usually disordered. Its gap and band edges may differ from a random one's by a few tenths of an eV.", "Nothing tests how far the two crystals would react in time, or whether this interface could be grown. Other faces, endings or oxygen contents can give very different values."], "caution": "Some of these results are doubtful; see the notes after them.", "substrate": {"formula": "HgCdTe2", "space_group": "P-4m2", "lattice_lengths_A": [4.609, 4.609, 6.555], "face": "(001)", "cells_in_the_ending": 2, "outer_planes_before_relaxing": "Hg, Te₂ at 1.6 Å", "on_the_relaxed_bare_face": "each element's outermost atom lies at a depth of 0.0 Å for Hg, 0.1 Å for Te and 1.8 Å for Cd", "hse06_gap_eV": 0.43, "r2scan_rvv10_gap_without_spin_orbit_coupling_eV": 0.29, "spin_orbit_coupling_included": true, "bare_ionisation_energy_eV": 5.08, "bare_electron_affinity_eV": 4.65}, "film": {"formula": "CdZnTe2", "space_group": "P-4m2", "lattice_lengths_A": [4.431, 4.431, 6.381], "face": "(100)", "cells_in_the_ending": 1, "outer_planes_before_relaxing": "CdTe, ZnTe at 2.2 Å", "on_the_relaxed_bare_face": "each element's outermost atom lies at a depth of 0.0 Å for Te, 0.7 Å for Cd and 2.3 Å for Zn", "note": "The lattice lengths are the unstrained crystal's, and the bare levels the strained film's.", "hse06_gap_eV": 1.53, "r2scan_rvv10_gap_without_spin_orbit_coupling_eV": 1.36, "spin_orbit_coupling_included": true, "bare_ionisation_energy_eV": 5.33, "bare_electron_affinity_eV": 3.8}, "fit": "3 cells of CdZnTe₂(100) on 4 of HgCdTe₂(001), with [001] along [110], in 85.0 Å² and 124 atoms; the film is strained by +2.1% and −1.9% in the plane and −0.4% along its normal", "values": {"valence_offset_eV": -0.08, "conduction_offset_eV": 1.01, "work_of_separation_J_per_m2": 0.21, "shortest_distance_across_A": 2.84, "interface_dipole_eV": 0.17, "alignment": "between types I and II, as the two valence edges are nearly level"}, "standard_errors": {}, "definitions": {"valence_offset_eV": "The film's valence edge less the substrate's.", "conduction_offset_eV": "The film's conduction edge less the substrate's.", "work_of_separation_J_per_m2": "The energy to part the interface into two relaxed slabs, with the film still strained.", "shortest_distance_across_A": "The shortest distance between an atom of the substrate and one of the film.", "interface_dipole_eV": "How far joining raises the film's levels against the substrate's, from where a common vacuum level puts them."}, "search": ["the learned potential PET-MAD, with D3's dispersion, relaxed 32 placings of 2 pairs of endings, and has a work of separation of 0.21 J/m² for this one", "HgCdTe₂(001) is made neutral by a partly filled outer plane, and ends, before relaxing and in 2 cells of its face, in Hg, Te₂ at 1.6 Å", "CdZnTe₂ ends, before relaxing and in one cell of its face, in CdTe, ZnTe at 2.2 Å", "HgCdTe₂'s indices are on its ordered cell's axes, and its (001) is the (100) face of its parent zincblende", "CdZnTe₂'s indices are on its ordered cell's axes, and its (100) is the (110) face of its parent zincblende"], "other_endings": ["in the same DFT with CdZnTe₂ ending in ZnTe, CdTe at 2.2 Å, which ranks 0.03 J/m² behind: valence offset −0.67 eV, conduction offset +0.43 eV, dipole −0.33 eV and work of separation 0.18 J/m², with a bare ionisation energy of 5.41 eV for CdZnTe₂ and Te–Hg nearest across (its joined cell's furthest atom, of Hg, moved 1.43 Å; less sure, for a rearranged joined cell and a rearranged bare slab)"], "bonding": "shortest distance across 2.84 Å (Te–Hg, the film's atom first); contacts within 1.17 times their covalent radii and 0.7 Å of both atoms' shortest: Te–Hg 2.4 per nm² at 2.84–3.15 Å, Cd–Te 2.4 per nm² at 3.03–3.22 Å", "structure": {"cell_A": [[4.609, 4.609, 0.0], [-9.218, 9.218, 0.0], [0.0, 0.0, 60.48]], "symbols": "Hg Te Te Cd Cd Te Te Hg Hg Te Te Cd Cd Te Te Hg Hg Te Te Cd Cd Te Te Hg Hg Te Te Cd Cd Te Te Hg Hg Te Te Cd Cd Te Te Hg Hg Te Te Cd Cd Te Te Hg Hg Te Te Cd Cd Te Te Hg Hg Te Te Cd Cd Te Te Hg Zn Te Cd Te Zn Te Cd Te Zn Te Cd Te Zn Te Cd Te Zn Te Cd Te Zn Te Cd Te Zn Te Cd Te Zn Te Cd Te Zn Te Cd Te Zn Te Cd Te Zn Te Cd Te Zn Te Cd Te Zn Te Cd Te Zn Te Cd Te Zn Te Cd Te", "substrate_atoms": 64, "positions_from_the_learned_potential_A": [[0.0, 0.0, 7.13], [0.0, 6.58, 7.24], [-0.0, 2.63, 7.25], [-6.91, 11.51, 8.94], [2.3, 6.9, 8.94], [2.32, 4.6, 10.57], [-2.32, 4.6, 10.57], [0.0, 0.0, 12.22], [0.0, 4.61, 12.22], [-0.0, 6.91, 13.86], [0.0, 2.3, 13.86], [2.3, 2.3, 15.5], [2.3, 6.91, 15.5], [2.3, 4.61, 17.13], [-2.3, 4.61, 17.13], [0.0, 0.0, 18.77], [0.0, 4.61, 18.77], [-0.0, 6.91, 20.42], [0.0, 2.3, 20.42], [2.3, 2.3, 22.05], [2.3, 6.91, 22.05], [2.3, 4.61, 23.68], [-2.3, 4.61, 23.68], [0.0, 0.0, 25.33], [0.0, 4.61, 25.33], [-0.1, 6.9, 26.93], [0.03, 2.31, 26.98], [2.27, 2.29, 28.7], [-2.37, 2.43, 28.45], [2.6, 4.74, 30.06], [-2.66, 4.55, 30.35], [-0.01, 4.76, 30.62], [-4.61, 4.61, 7.13], [-4.61, 11.19, 7.24], [-4.61, 7.24, 7.25], [-2.3, 6.91, 8.94], [-2.31, 11.51, 8.94], [-2.29, 9.21, 10.57], [-6.93, 9.21, 10.57], [-4.61, 4.61, 12.22], [-4.61, 9.22, 12.22], [-4.61, 11.52, 13.86], [-4.61, 6.91, 13.86], [-2.3, 6.91, 15.5], [-2.3, 11.52, 15.5], [-2.3, 9.22, 17.13], [-6.91, 9.22, 17.13], [-4.61, 4.61, 18.77], [-4.61, 9.22, 18.77], [-4.61, 11.52, 20.42], [-4.61, 6.91, 20.42], [-2.3, 6.91, 22.05], [-2.3, 11.52, 22.05], [-2.3, 9.22, 23.68], [-6.91, 9.22, 23.68], [-4.61, 4.61, 25.33], [-4.61, 9.22, 25.33], [-4.65, 11.5, 27.03], [-4.66, 6.93, 26.98], [-2.38, 6.79, 28.61], [-2.34, 11.54, 28.63], [-1.83, 9.16, 30.11], [-7.09, 9.11, 30.53], [-4.42, 9.19, 31.07], [-1.57, 5.28, 52.54], [-0.85, 2.92, 53.35], [2.62, 6.41, 51.03], [-0.19, 6.67, 50.85], [-1.28, 5.57, 48.71], [-0.81, 2.97, 48.71], [2.56, 6.34, 46.51], [-0.23, 6.62, 46.51], [-1.28, 5.57, 44.3], [-0.81, 2.97, 44.3], [2.56, 6.34, 42.09], [-0.23, 6.62, 42.09], [-1.28, 5.57, 39.89], [-0.81, 2.97, 39.89], [2.55, 6.41, 37.66], [-0.26, 6.65, 37.66], [-1.31, 5.63, 35.42], [-0.7, 3.03, 35.5], [2.39, 6.04, 33.87], [-0.22, 6.56, 33.22], [-4.65, 8.35, 52.54], [-3.93, 5.99, 53.35], [-0.45, 9.48, 51.03], [-3.26, 9.74, 50.85], [-4.35, 8.64, 48.71], [-3.88, 6.04, 48.71], [-0.51, 9.41, 46.51], [-3.31, 9.69, 46.51], [-4.35, 8.64, 44.3], [-3.88, 6.04, 44.3], [-0.51, 9.41, 42.09], [-3.31, 9.69, 42.09], [-4.35, 8.64, 39.89], [-3.88, 6.04, 39.89], [-0.43, 9.47, 37.58], [-3.26, 9.66, 37.74], [-4.4, 8.63, 35.61], [-3.92, 6.04, 35.24], [-0.72, 9.27, 33.11], [-3.37, 9.98, 33.62], [1.5, 2.2, 52.54], [-7.0, 9.07, 53.35], [-3.52, 12.55, 51.03], [2.89, 3.6, 50.85], [1.79, 2.5, 48.71], [-6.96, 9.11, 48.71], [-3.58, 12.49, 46.51], [2.84, 3.54, 46.51], [1.79, 2.5, 44.3], [-6.96, 9.11, 44.3], [-3.58, 12.49, 42.09], [2.84, 3.54, 42.09], [1.79, 2.5, 39.89], [-6.96, 9.11, 39.89], [-3.58, 12.45, 37.69], [2.87, 3.61, 37.78], [1.95, 2.51, 35.6], [-6.98, 9.12, 35.5], [-3.63, 12.8, 33.17], [2.81, 3.4, 33.33]], "relaxed_positions_A": [[0.0, 0.0, 7.13], [0.0, 6.58, 7.24], [-0.0, 2.63, 7.25], [-6.91, 11.51, 8.94], [2.3, 6.9, 8.94], [2.32, 4.6, 10.57], [-2.32, 4.6, 10.57], [0.0, 0.0, 12.22], [0.0, 4.61, 12.22], [0.0, 6.91, 13.86], [0.0, 2.3, 13.86], [2.3, 2.3, 15.5], [2.3, 6.91, 15.5], [2.3, 4.61, 17.13], [-2.3, 4.61, 17.13], [0.0, 0.0, 18.77], [0.0, 4.61, 18.77], [0.0, 6.91, 20.42], [0.0, 2.3, 20.42], [2.3, 2.3, 22.05], [2.3, 6.91, 22.05], [2.3, 4.61, 23.68], [-2.3, 4.61, 23.68], [0.0, 0.0, 25.33], [0.0, 4.61, 25.33], [-0.1, 6.9, 26.91], [0.03, 2.31, 26.96], [2.28, 2.3, 28.69], [-2.37, 2.43, 28.43], [2.62, 4.76, 30.03], [-2.64, 4.54, 30.32], [0.01, 4.78, 30.62], [-4.61, 4.61, 7.13], [-4.61, 11.19, 7.24], [-4.61, 7.24, 7.25], [-2.3, 6.91, 8.94], [-2.31, 11.51, 8.94], [-2.29, 9.21, 10.57], [-6.93, 9.21, 10.57], [-4.61, 4.61, 12.22], [-4.61, 9.22, 12.22], [-4.61, 11.52, 13.86], [-4.61, 6.91, 13.86], [-2.3, 6.91, 15.5], [-2.3, 11.52, 15.5], [-2.3, 9.22, 17.13], [-6.91, 9.22, 17.13], [-4.61, 4.61, 18.77], [-4.61, 9.22, 18.77], [-4.61, 11.52, 20.42], [-4.61, 6.91, 20.42], [-2.3, 6.91, 22.05], [-2.3, 11.52, 22.05], [-2.3, 9.22, 23.68], [-6.91, 9.22, 23.68], [-4.61, 4.61, 25.33], [-4.61, 9.22, 25.33], [-4.64, 11.49, 27.01], [-4.66, 6.94, 26.97], [-2.38, 6.79, 28.61], [-2.33, 11.53, 28.64], [-1.87, 9.16, 30.11], [-7.1, 9.12, 30.52], [-4.44, 9.22, 31.12], [-1.58, 5.27, 52.54], [-0.86, 2.92, 53.35], [2.62, 6.4, 51.04], [-0.19, 6.66, 50.86], [-1.29, 5.56, 48.72], [-0.82, 2.96, 48.72], [2.55, 6.34, 46.51], [-0.24, 6.61, 46.51], [-1.29, 5.56, 44.3], [-0.82, 2.96, 44.3], [2.55, 6.34, 42.1], [-0.24, 6.61, 42.1], [-1.29, 5.56, 39.89], [-0.82, 2.96, 39.89], [2.55, 6.42, 37.65], [-0.26, 6.64, 37.66], [-1.31, 5.64, 35.42], [-0.7, 3.03, 35.49], [2.39, 6.04, 33.87], [-0.22, 6.56, 33.21], [-4.66, 8.34, 52.54], [-3.94, 5.99, 53.35], [-0.46, 9.47, 51.04], [-3.27, 9.73, 50.86], [-4.36, 8.64, 48.72], [-3.89, 6.03, 48.72], [-0.52, 9.41, 46.51], [-3.32, 9.68, 46.51], [-4.36, 8.64, 44.3], [-3.89, 6.03, 44.3], [-0.52, 9.41, 42.1], [-3.32, 9.68, 42.1], [-4.36, 8.64, 39.89], [-3.89, 6.03, 39.89], [-0.43, 9.46, 37.58], [-3.26, 9.66, 37.75], [-4.41, 8.63, 35.62], [-3.92, 6.04, 35.24], [-0.74, 9.26, 33.12], [-3.37, 9.99, 33.64], [1.49, 2.2, 52.54], [-7.01, 9.06, 53.35], [-3.53, 12.55, 51.04], [2.88, 3.59, 50.86], [1.78, 2.49, 48.72], [-6.96, 9.1, 48.72], [-3.59, 12.48, 46.51], [2.83, 3.54, 46.51], [1.78, 2.49, 44.3], [-6.96, 9.1, 44.3], [-3.59, 12.48, 42.1], [2.83, 3.54, 42.1], [1.78, 2.49, 39.89], [-6.96, 9.1, 39.89], [-3.59, 12.44, 37.69], [2.87, 3.62, 37.79], [1.96, 2.51, 35.62], [-6.99, 9.12, 35.5], [-3.65, 12.82, 33.16], [2.79, 3.39, 33.34]], "largest_force_eV_per_A": 0.03}, "notes_on_the_results": {"warnings": ["HgCdTe₂'s bare levels, and so the dipole, are those of its partly filled plane, and may be far from a real surface's. So may the line-up, where the crystals hardly bond.", "The joined cell has rearranged, moving an atom of Hg in HgCdTe₂ by 1.3 Å, and another search could end elsewhere.", "Alone, the slab of HgCdTe₂ has rearranged, moving an atom of Hg by 1.5 Å. Its bare levels are that slab's, and the work is measured against it."]}, "run_times": ["structure search with the learned potential PET-MAD and D3 (124 atoms): 198 s on 16 vCPUs (AMD EPYC).", "r²SCAN+rVV10 potentials and edges of a bulk crystal in our DFT code, 2 runs (4 atoms): 4 to 5 s each on 16 vCPUs (AMD EPYC).", "HSE06 band edges of a bulk crystal in our DFT code, 2 runs (4 atoms): 8 s each on 16 vCPUs (AMD EPYC).", "r²SCAN+rVV10 relaxation of a slab in our DFT code, 5 runs (60 to 124 atoms): 65 to 1,596 s each on 16 vCPUs (Intel Xeon).", "r²SCAN+rVV10 single point of a slab in our DFT code, 5 runs (60 to 124 atoms): 80 to 531 s each on 16 vCPUs (Intel Xeon)."]}